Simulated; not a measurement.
{"formula": "Y4AlAt5", "space_group": "C2/m", "property": "Bader charges", "method": {"name": "r²SCAN+rVV10, with Bader's analysis of the density", "program": "our DFT code", "known_error": "In our tests on over 100 crystals, our DFT code's and VASP's mean charges of an element differed by 0.01 e in the median, and by about 0.3 e at most, in perchlorates, where our DFT code's match a calculation with all the electrons."}, "notes": ["Sites are numbered by element in the order of the structure's list, and are given only where an element's atoms differ by 0.05 e or more.", "A Bader charge is not an oxidation state: in a salt it's usually smaller, and in an alloy it also counts how the atoms share the space.", "Our own script averages the atoms' charges, and gives any maximum of the density on a bond between two like atoms of a non-metal or metalloid to those atoms.", "Electrons between the atoms, as in an electride, count as an atom's unless the density has a maximum there.", "The values leave out spin–orbit coupling.", "The remaining notes are on the crystal's structure and ground state.", "Nearly all the compounds of At from which the hull is built are copies of like elements' compounds, so a missing competing phase is likelier than usual.", "Spin–orbit coupling, left out unless a result names it, is strong in At. In our r²SCAN tests it raised four astatides' formation energies by 0.2 eV per At atom, lowered KAtF₄'s by as much, and narrowed the astatides' gaps by up to 0.9 eV."], "structure": {"cell": {"a": 19.488, "b": 4.276, "c": 8.928, "beta": 102.93}, "sites": [["Y", "4i", 0.1466, 0, 0.0746], ["Y", "4i", 0.4988, 0, 0.7859], ["Al", "2a", 0, 0, 0], ["At", "2c", 0, 0, 0.5], ["At", "4i", 0.3298, 0, 0.6538], ["At", "4i", 0.3268, 0, 0.1776]], "relaxed_in": "r²SCAN+rVV10", "starting_structure": "a guess, made by putting other elements into another crystal's structure, with its cell estimated from like compounds, by learned potentials and a fit to DFT's volumes"}, "values": {"mean_charges_e": {"Y": 1.52, "Al": -2.32, "At": -0.75}, "charges_of_unlike_sites_e": {"At1": -0.78, "At2": -0.72, "At3": -0.76}, "mean_basin_volumes_Å3": {"Y": 19.0, "Al": 38.3, "At": 49.6}}, "ground_state": {"method": "r²SCAN+rVV10", "program": "our DFT code", "energy_above_hull_meV_per_atom": 15, "magnetic_order": "none"}, "run_times": {"this_property": ["Our DFT code, r²SCAN+rVV10 single point with Bader charges (10 atoms, 288 k-points): 37 s on 16 vCPUs (Intel Xeon)."]}}